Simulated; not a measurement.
{"reaction": "SiH2I2 + CH3OH → SiH2IOCH3 + HI", "what": "Protolysis in the gas: the CH3O of CH3OH takes the place of I on Si, and that leaves with its H.", "about": "One reaction of two uncharged molecules in the gas. The first is a precursor for atomic layer or chemical vapour deposition, a fragment of one or the product of its earlier exchanges, and the other a co-reactant, etchant, by-product or radical that it may meet. Such reactions run where doses overlap, and are only analogues of those on a surface. The reaction was listed by rule, so the same pair may react faster in another way, and its molecules may never have been made. Each is taken as a monomer, though some, such as BH3 and many of Al's, dimerise. Formulas show which atoms are joined, and no multiple bonds.", "method": {"program": "PySCF 2.15.1, in Gaussian basis sets with density fitting. Elements beyond Kr have scalar-relativistic core potentials, and lighter ones no relativity.", "search": "The learned potential OrbMol-v2 searched each molecule's shapes, conformers and spins. It sought the path from random guesses with the bonds half made, and by drawing the free molecules together, and followed each saddle down on both sides. Isomers of one complex are taken to interconvert freely.", "structures": "The lowest few forms of each molecule and the lowest path's saddles were relaxed in ωB97X-D3(BJ), in def2-TZVP with def2-SVP on C and H. So were that path's intermediates, and the reactants' complex and the deepest one where the potential binds them by over 34 kJ/mol, in one whole spin. That functional also gave the harmonic vibrations (by finite differences), the dipoles, the Mayer bond orders and the Hirshfeld charges, whose free atoms are spherical, spin-restricted Hartree–Fock ones.", "energies": "Single points on those structures in def2-TZVPD, with no counterpoise correction. ωB97M-V is the main method, and each molecule has the spin that is lowest in it. Open shells are unrestricted, and so is a singlet saddle, pair's complex or molecule with a partly filled d shell, where ωB97X-D3(BJ) finds that lower. Those states were tested for stability only in that functional, from which the others start. The d⁰ molecules of Cr, Ru and Os were tested too, unless a doubt says otherwise, but are taken as open shells only where all four functionals prefer that by 8 kJ/mol or more, since exact exchange favours it. Other singlet molecules are restricted and untested. r²SCAN has no exact exchange, and usually puts barriers too low. Spin–orbit coupling is left out, but for the levels of free O, OH and halogen atoms, which are from separate first-order PBE0 runs in our DFT code.", "CCSD(T)": "On restricted Hartree–Fock orbitals with a frozen core, in def2-TZVPP, plus MP2's change on going to def2-QZVPP. It isn't extrapolated to a complete basis. Transition metals' outer s and p shells, and the d shells of Ga to Br and In to I, are correlated in these valence bases with no counterpoise correction, which overbinds their saddles and complexes (by up to 26 kJ/mol, or 39%, in a few tests in MP2).", "thermal_terms": "Ideal gases at 1 bar, of rigid rotors with unscaled harmonic vibrations, each in one conformer. The entropy of modes under about 100 cm⁻¹ is damped by Grimme's formula. All the methods share these terms.", "rates": "Transition-state theory from the free reactants over each saddle, with Eckart's tunnelling. That is in series with their meeting, as hard spheres 5 Å across, and with the products' parting, by detailed balance with such a meeting (or for a single product, with its falling apart at kT/h). They're forward rates, in the limit of high pressure, with any complex in a steady state. An error of 10 kJ/mol changes one eightfold at 300 °C. The shared entropies' error can be tenfold too, and isn't in the spread."}, "known_errors": ["Against measurements on small molecules, ωB97M-V missed three of our five marks. Its reaction enthalpies are off by 7 kJ/mol on average (8%) in 27 cases with no transition metal, which passed, and by 20 (24%) in 14 with one, which missed. Its 16 rates of abstraction are off threefold on average, which passed. Its 12 other rates are off twentyfold, and their changes between like cases by 106%, which missed. The worst are its only two of transition metals: Ti(NMe2)4 with NH3 is ten million times too slow, for no known reason, and Fe(CO)4 with H2, which changes spin, 20,000 times too fast. Its 20 activation energies are off by 7 kJ/mol (42%), which missed. In that order CCSD(T), which lacks that Ti case, is off by 6%, 16%, elevenfold, eightfold and 21%. Four more cases have no calculated rate. Nearly all the rates are of silanes and germanes, and none is of Mo, W, Ru, Rh or Ir, nor of an exchange between centres, a silylation, an addition to an oxo or a transfer of O.", "In 47 random cases with a rate, most of them small, a separate search from other random starts gave one over ten times higher in 1 (2%), by 300,000 times, and over ten times lower in 2.", "DFT refines only the potential's lowest saddle for a stage, unless that fails. "], "molecules": {"SiH2I2": {"spin": "singlet", "reacting_bonds": ["Si–I 2.41 Å, order 1.18"], "charges_e": ["Si +0.24"], "dipole_D": 0.84, "symmetry_number": 2}, "CH3OH": {"spin": "singlet", "reacting_bonds": ["H–O 0.96 Å, order 0.98"], "dipole_D": 1.78, "symmetry_number": 1}, "SiH2IOCH3": {"spin": "singlet", "reacting_bonds": ["Si–O 1.63 Å, order 1.20"], "charges_e": ["Si +0.36"], "dipole_D": 1.57, "symmetry_number": 1}, "HI": {"spin": "singlet", "reacting_bonds": ["H–I 1.61 Å, order 0.99"], "dipole_D": 0.51, "symmetry_number": 1}}, "reaction_enthalpy_at_298_K_kJ_mol": {"ωB97M-V": -30.9, "PW6B95-D3(BJ)": -24.3, "PBE0-D3(BJ)": -17.8, "r²SCAN-D4": -28.3, "CCSD(T)": -29.1, "range": "13.1 kJ/mol, 50% of their mean size", "signs": "agree"}, "of_which_zero_point_kJ_mol": -10.1, "reaction_entropy_at_298_K_J_mol_K": -6.5, "ωB97M-V_reaction_free_energy_at_1_bar_kJ_mol": {"100 °C": -28.3, "200 °C": -27.5, "300 °C": -26.8, "400 °C": -26.1}, "paths": [{"whole_spin": "singlet", "tries": 192, "path": "The lowest found. A lower one may exist.", "stages": [{"saddle_between": "the reactants' complex and the products' complex, by descents in DFT", "imaginary_mode_cm-1": "88i", "enthalpy_over_the_free_reactants_at_298_K_kJ_mol": {"ωB97M-V": 44.6, "PW6B95-D3(BJ)": 46.6, "PBE0-D3(BJ)": 43.2, "r²SCAN-D4": 40.8, "CCSD(T)": 47.9, "range": "7.1 kJ/mol, 16% of their mean size", "signs": "agree"}, "of_which_zero_point_kJ_mol": 5.5, "entropy_at_298_K_J_mol_K": -164.2, "parting": ["Si–I 2.89 Å, order 0.56", "H–O 1.01 Å, order 0.77"], "forming": ["Si–O 1.82 Å, order 0.72", "H–I 2.21 Å, order 0.26"], "charge_on_the_first_reactants_atoms_e": -0.28, "structure_Å": "I 0.00 0.00 0.00; Si -1.82 -0.13 -1.58; H -1.63 1.18 -2.27; H -3.21 -0.10 -1.11; I -2.13 -2.96 -1.05; C -0.27 -0.61 -3.93; H -0.24 0.48 -3.98; H 0.63 -1.00 -3.43; H -0.39 -1.04 -4.93; O -1.44 -0.97 -3.15; H -1.51 -1.96 -2.92"}]}], "rates": {"°C": [100, 200, 300, 400], "log10_rate_constant_cm3_per_molecule_and_s": {"ωB97M-V": [-21.3, -19.9, -18.9, -18.2], "PW6B95-D3(BJ)": [-21.6, -20.1, -19.1, -18.4], "PBE0-D3(BJ)": [-21.1, -19.7, -18.8, -18.1], "r²SCAN-D4": [-20.8, -19.5, -18.6, -17.9], "CCSD(T)": [-21.8, -20.2, -19.2, -18.5], "range": [1.0, 0.7, 0.6, 0.6]}, "ωB97M-V_log10_chance_per_collision": [-11.9, -10.5, -9.6, -9.0], "ωB97M-V_limited_at_300_°C_by": "a saddle", "ωB97M-V_tunnelling_factor_at_the_highest_saddle": [1.0, 1.0, 1.0, 1.0]}, "doubts": ["Some of these results are doubtful; see the notes after them."], "notes_on_the_results": {"doubts": ["DFT didn't confirm the potential's lowest saddle for a stage of the singlet path, so the one given is from its next, which was up to 39 kJ/mol higher."]}, "run_times": ["search over shapes, conformers and spins, with the learned potential OrbMol-v2, 4 runs (2 to 9 atoms): 7 to 23 s each on 4 vCPUs (AMD EPYC, Intel Xeon).", "ωB97X-D3(BJ) relaxations and vibrations, and single points in four functionals, in PySCF, 3 runs (2 to 6 atoms): 11 to 118 s each on 4 vCPUs (AMD EPYC).", "ωB97X-D3(BJ) relaxations and vibrations, and single points in four functionals, in PySCF (9 atoms): 169 s on 8 vCPUs (AMD EPYC).", "search for a reaction's path, with the learned potential OrbMol-v2, 2 runs (11 atoms): 207 to 406 s each on 16 vCPUs (AMD EPYC).", "ωB97X-D3(BJ) saddle search and vibrations, and single points in four functionals, in PySCF (11 atoms): 1,730 s on 8 vCPUs (AMD EPYC).", "CCSD(T) in a triple-zeta basis, and MP2 in that and a quadruple-zeta one, in PySCF (11 atoms): 1,057 s on 16 vCPUs (AMD EPYC).", "CCSD(T) in a triple-zeta basis, and MP2 in that and a quadruple-zeta one, in PySCF, 2 runs (5 to 9 atoms): 122 to 220 s each on 8 vCPUs (AMD EPYC).", "CCSD(T) in a triple-zeta basis, and MP2 in that and a quadruple-zeta one, in PySCF, 2 runs (2 to 6 atoms): 5 to 21 s each on 4 vCPUs (AMD EPYC)."]}